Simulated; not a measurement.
{"series": "Single impacts of Ar at 25 eV on W(110), along the normal, aimed at a point 0.1 Å from the middle of the widest gap between the top atoms", "what_changes": "the surface's ending or coverage, and with it the atoms at the aim", "about": "These values are gathered from the members' own records, and the series may have further members that aren't given here. A pair of members is compared in the methods that have both. The methods disagree on it if two put it in opposite orders, each by more than any stated margin, and it's otherwise too close to tell if one is within that margin. Signs are counted likewise. A percentage is null where the mean size is within the margin. Agreement between methods doesn't show that they're right.", "quantities": [{"quantity": "the share of its energy that the projectile takes away, in %", "methods_and_checks": [{"for": ["bare W(110)"], "about": "Each value is from one trajectory of a neutral atom into a slab at rest, by Born–Oppenheimer dynamics in VASP in the functional that is named. In r²SCAN this method passed our check against measured scattering and trapping of noble gases on Pt and W, which doesn't test damage or sputtering. The periodic cells are small, which can change what leaves and the damage. Such cells were tested against much larger ones with Ar, on a learned potential. Where either cell lost an atom off its top, both lost as many in about 70%. The counts of broken bonds differed by 28% of their mean. Bonds are judged by distance."}, {"for": ["bare W(110), after adding 14.2 F per nm²", "bare W(110), after adding 14.2 O per nm²"], "about": "Each value is from one trajectory of a neutral atom into a slab at rest, by Born–Oppenheimer dynamics in VASP in the functional that is named. It hasn't been checked against measurements. The periodic cells are small, which can change what leaves and the damage. Such cells were tested against much larger ones with Ar, on a learned potential. Where either cell lost an atom off its top, both lost as many in about 70%. The counts of broken bonds differed by 28% of their mean. Bonds are judged by distance."}], "members": [{"member": "bare W(110)", "note": "In r²SCAN: The Ar is reflected, and keeps 4.79 eV (19.2% of its energy). Nothing else leaves within 429 fs. No bond is left broken or new.", "r²SCAN": 19.2}, {"member": "bare W(110), after adding 14.2 F per nm²", "note": "In r²SCAN: The Ar is reflected, and keeps 8.98 eV (35.9% of its energy). Nothing else leaves within 162 fs. Once relaxed, atoms of the slab that have moved by over 1 Å: 1 F (it began 1.6 Å above the host's top). The furthest move is 1.13 Å. Bonds between its remaining atoms that are broken: 1 W–F. New ones: 1 W–F (2.16 Å).", "r²SCAN": 35.9}, {"member": "bare W(110), after adding 14.2 O per nm²", "note": "In r²SCAN: The Ar is reflected, and keeps 4.30 eV (17.2% of its energy). Nothing else leaves within 701 fs. No bond is left broken or new. Its own record lists a doubt.", "r²SCAN": 17.2}]}, {"quantity": "the projectile's greatest depth beneath the top layer of W atoms, in Å", "methods_and_checks": [{"for": ["bare W(110)"], "about": "Each value is from one trajectory of a neutral atom into a slab at rest, by Born–Oppenheimer dynamics in VASP in the functional that is named. In r²SCAN this method passed our check against measured scattering and trapping of noble gases on Pt and W, which doesn't test damage or sputtering. That layer's height is the one above which the slab at rest has about one such atom per 30 Å²."}, {"for": ["bare W(110), after adding 14.2 F per nm²", "bare W(110), after adding 14.2 O per nm²"], "about": "Each value is from one trajectory of a neutral atom into a slab at rest, by Born–Oppenheimer dynamics in VASP in the functional that is named. It hasn't been checked against measurements. That layer's height is the one above which the slab at rest has about one such atom per 30 Å²."}], "members": [{"member": "bare W(110)", "note": "Its highest W, which is bonded to 10 W, lies 0.0 Å above that layer, and its highest atom of any kind 0.0 Å.", "r²SCAN": -0.32}, {"member": "bare W(110), after adding 14.2 F per nm²", "note": "Its highest W, which is bonded to 10 W and 3 F, lies 0.0 Å above that layer, and its highest atom of any kind 1.6 Å.", "r²SCAN": -1.18}, {"member": "bare W(110), after adding 14.2 O per nm²", "note": "Its highest W, which is bonded to 10 W and 3 O, lies 0.0 Å above that layer, and its highest atom of any kind 1.2 Å. Its own record lists a doubt.", "r²SCAN": -1.24}]}, {"quantity": "the greatest kinetic energy of any of the slab's atoms, in eV", "methods_and_checks": [{"for": ["bare W(110)"], "about": "Each value is from one trajectory of a neutral atom into a slab at rest, by Born–Oppenheimer dynamics in VASP in the functional that is named. In r²SCAN this method passed our check against measured scattering and trapping of noble gases on Pt and W, which doesn't test damage or sputtering."}, {"for": ["bare W(110), after adding 14.2 F per nm²", "bare W(110), after adding 14.2 O per nm²"], "about": "Each value is from one trajectory of a neutral atom into a slab at rest, by Born–Oppenheimer dynamics in VASP in the functional that is named. It hasn't been checked against measurements."}], "members": [{"member": "bare W(110)", "r²SCAN": 5.63}, {"member": "bare W(110), after adding 14.2 F per nm²", "r²SCAN": 5.95}, {"member": "bare W(110), after adding 14.2 O per nm²", "note": "Its own record lists a doubt.", "r²SCAN": 3.5}]}, {"quantity": "the potential energy at the step with the greatest force on the projectile, in eV", "methods_and_checks": ["Single points in VASP on structures from one r²SCAN trajectory for each member, counted from the slab at rest and the projectile far away. All the methods share those structures, and what an impact leaves is partly chance, so their agreement doesn't make a jump between members a trend. No such energy has been checked against a measurement."], "members": [{"member": "bare W(110)", "r²SCAN": 15.31, "r²SCAN+rVV10": 15.08, "PBEsol": 14.15, "RPBE": 16.25}, {"member": "bare W(110), after adding 14.2 F per nm²", "r²SCAN": 16.74, "r²SCAN+rVV10": 16.46, "PBEsol": 15.83, "RPBE": 17.98}, {"member": "bare W(110), after adding 14.2 O per nm²", "note": "Its own record lists a doubt.", "r²SCAN": 18.92, "r²SCAN+rVV10": 18.66, "PBEsol": 17.77, "RPBE": 19.95}], "agreement": {"margin": 0.2, "all methods": {"on_each_member's_sign": {"agree": 3, "disagree": 0}, "on_each_pair's_order": {"agree": 3, "disagree": 0}}, "r²SCAN+rVV10 against r²SCAN": {"on_each_member's_sign": {"agree": 3, "disagree": 0}, "on_each_pair's_order": {"agree": 3, "disagree": 0}, "mean_difference": -0.257, "mean_absolute_difference_as_percent_of_the_mean_size": 1.5, "mean_absolute_difference_in_changes_between_members_as_percent_of_their_mean_size": 1.4}, "PBEsol against r²SCAN": {"on_each_member's_sign": {"agree": 3, "disagree": 0}, "on_each_pair's_order": {"agree": 3, "disagree": 0}, "mean_difference": -1.07, "mean_absolute_difference_as_percent_of_the_mean_size": 6.3, "mean_absolute_difference_in_changes_between_members_as_percent_of_their_mean_size": 6.9}, "RPBE against r²SCAN": {"on_each_member's_sign": {"agree": 3, "disagree": 0}, "on_each_pair's_order": {"agree": 3, "disagree": 0}, "mean_difference": 1.07, "mean_absolute_difference_as_percent_of_the_mean_size": 6.3, "mean_absolute_difference_in_changes_between_members_as_percent_of_their_mean_size": 8.3}}}]}